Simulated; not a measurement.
{"series": "Selective deposition: TiBr₄ [titanium tetrabromide] on a layer of each inhibitor on bare Ru(0001)", "what_changes": "the inhibitor", "about": "These values are gathered from the members' own records, and the series may have further members that aren't given here. A pair of members is compared in the methods that have both. The methods disagree on it if two put it in opposite orders, each by more than any stated margin, and it's otherwise too close to tell if one is within that margin. Signs are counted likewise. A percentage is null where the mean size is within the margin. Agreement between methods doesn't show that they're right.", "quantities": [{"quantity": "the whole precursor's adsorption energy on the full layer, in eV", "methods_and_checks": ["Plane-wave PAW DFT on slabs in the DFT code. Learned potentials proposed the structures, r²SCAN+rVV10 converged them, and any other method is a single point on those. Energies have no zero-point terms. Each member has the fastest of its searched reactions, by transition-state theory at 250 °C and 10 Pa, so the sort can change along the series. A product can fall back until its by-product leaves, or until a further step uses it up, which is assumed to take a second. An H atom that splits off an arriving molecule on a metal is assumed not to return. The layer is one packing in a small periodic cell, on an ideal slab, and a missing molecule repeats in every cell. A real layer has a range of gaps, and boundaries and dirt, and can spread aside to make room. A co-reactant can also change it, as by hydrolysing a silane's remaining ligands. So these numbers don't say whether a real film grows. No barrier in a layer has been checked against a measurement. Forty cases on layers were searched again, from another seed and with twice the effort. In r²SCAN+rVV10, 76 bound states moved by 0.06 eV on average (5% of the binding), and three were lower by 0.2 to 0.9 eV. 126 reactions' tops moved by 0.15 eV (13% of their mean distance from the gas's level): 12 were lower by 0.2 to 1.3 eV, and 14 higher by 0.2 to 1.0. So the fastest rate at 250 °C moved over a hundredfold on 17 of 75 faces. Both searches share their potentials and their rules for sites, and can miss the same path. These are calculated steps on ideal slabs, and no forecast of whether or where a film grows, even where the methods agree. A rule that we built on such steps called 22 of 50 published cases of selective deposition rightly (44%), where always saying “no selectivity” gets 25."], "members": [{"member": "BuSH [butanethiol]", "r²SCAN+rVV10": -0.77, "rev-vdW-DF2": -0.65, "optB88-vdW": -0.85}, {"member": "SiMe₃(NMe₂) [(dimethylamino)trimethylsilane]", "note": "It binds more strongly beyond a barrier to its entry. It's held by a transfer of charge, with no bond, and so this depends on its coverage.", "r²SCAN+rVV10": -0.98, "rev-vdW-DF2": -0.64, "optB88-vdW": -0.88}, {"member": "aniline", "r²SCAN+rVV10": -1.58, "rev-vdW-DF2": -1.29, "optB88-vdW": -1.42}], "agreement": {"margin": 0.1, "all methods": {"on_each_member's_sign": {"agree": 3, "disagree": 0}, "on_each_pair's_order": {"agree": 2, "disagree": 0, "too_close_to_tell": 1}}, "rev-vdW-DF2 against r²SCAN+rVV10": {"on_each_member's_sign": {"agree": 3, "disagree": 0}, "on_each_pair's_order": {"agree": 2, "disagree": 0, "too_close_to_tell": 1}, "mean_difference": 0.25, "mean_absolute_difference_as_percent_of_the_mean_size": 22.5, "mean_absolute_difference_in_changes_between_members_as_percent_of_their_mean_size": 27.2}, "optB88-vdW against r²SCAN+rVV10": {"on_each_member's_sign": {"agree": 3, "disagree": 0}, "on_each_pair's_order": {"agree": 2, "disagree": 0, "too_close_to_tell": 1}, "mean_difference": 0.06, "mean_absolute_difference_as_percent_of_the_mean_size": 10.2, "mean_absolute_difference_in_changes_between_members_as_percent_of_their_mean_size": 29.6}}}, {"quantity": "the energy of the fastest reaction's top on the full layer, from the reactants, in eV", "methods_and_checks": ["Plane-wave PAW DFT on slabs in the DFT code. Learned potentials proposed the structures, r²SCAN+rVV10 converged them, and any other method is a single point on those. Energies have no zero-point terms. Each member has the fastest of its searched reactions, by transition-state theory at 250 °C and 10 Pa, so the sort can change along the series. A product can fall back until its by-product leaves, or until a further step uses it up, which is assumed to take a second. An H atom that splits off an arriving molecule on a metal is assumed not to return. The layer is one packing in a small periodic cell, on an ideal slab, and a missing molecule repeats in every cell. A real layer has a range of gaps, and boundaries and dirt, and can spread aside to make room. A co-reactant can also change it, as by hydrolysing a silane's remaining ligands. So these numbers don't say whether a real film grows. No barrier in a layer has been checked against a measurement. Forty cases on layers were searched again, from another seed and with twice the effort. In r²SCAN+rVV10, 76 bound states moved by 0.06 eV on average (5% of the binding), and three were lower by 0.2 to 0.9 eV. 126 reactions' tops moved by 0.15 eV (13% of their mean distance from the gas's level): 12 were lower by 0.2 to 1.3 eV, and 14 higher by 0.2 to 1.0. So the fastest rate at 250 °C moved over a hundredfold on 17 of 75 faces. Both searches share their potentials and their rules for sites, and can miss the same path. These are calculated steps on ideal slabs, and no forecast of whether or where a film grows, even where the methods agree. A rule that we built on such steps called 22 of 50 published cases of selective deposition rightly (44%), where always saying “no selectivity” gets 25."], "members": [{"member": "BuSH [butanethiol]", "note": "[C₄H₉S]* + TiBr₄ → Br* + [C₄H₉S]TiBr₃, where the inhibitor's group is in square brackets. Its top is a constrained structure, and no saddle.", "r²SCAN+rVV10": 1.98, "rev-vdW-DF2": 2.64, "optB88-vdW": 2.31}, {"member": "SiMe₃(NMe₂) [(dimethylamino)trimethylsilane]", "note": "TiBr₄ → TiBr₄*, between the inhibitors. Its top is a constrained structure, and no saddle. Somewhere on its path inhibitors have moved across the face, with no barrier calculated for that. Somewhere on its path other bonds changed too, or an inhibitor was pushed up.", "r²SCAN+rVV10": -0.87, "rev-vdW-DF2": -0.54, "optB88-vdW": -0.81}, {"member": "aniline", "note": "TiBr₄ → TiBr₃* + Br*. Its top is a constrained structure, and no saddle.", "r²SCAN+rVV10": -3.95, "rev-vdW-DF2": -3.38, "optB88-vdW": -3.29}], "agreement": {"margin": 0.1, "all methods": {"on_each_member's_sign": {"agree": 3, "disagree": 0}, "on_each_pair's_order": {"agree": 3, "disagree": 0}}, "rev-vdW-DF2 against r²SCAN+rVV10": {"on_each_member's_sign": {"agree": 3, "disagree": 0}, "on_each_pair's_order": {"agree": 3, "disagree": 0}, "mean_difference": 0.52, "mean_absolute_difference_as_percent_of_the_mean_size": 22.9, "mean_absolute_difference_in_changes_between_members_as_percent_of_their_mean_size": 5.6}, "optB88-vdW against r²SCAN+rVV10": {"on_each_member's_sign": {"agree": 3, "disagree": 0}, "on_each_pair's_order": {"agree": 3, "disagree": 0}, "mean_difference": 0.35, "mean_absolute_difference_as_percent_of_the_mean_size": 15.4, "mean_absolute_difference_in_changes_between_members_as_percent_of_their_mean_size": 10.1}}}, {"quantity": "the whole precursor's adsorption energy on the layer with one molecule missing, in eV", "methods_and_checks": ["Plane-wave PAW DFT on slabs in the DFT code. Learned potentials proposed the structures, r²SCAN+rVV10 converged them, and any other method is a single point on those. Energies have no zero-point terms. Each member has the fastest of its searched reactions, by transition-state theory at 250 °C and 10 Pa, so the sort can change along the series. A product can fall back until its by-product leaves, or until a further step uses it up, which is assumed to take a second. An H atom that splits off an arriving molecule on a metal is assumed not to return. The layer is one packing in a small periodic cell, on an ideal slab, and a missing molecule repeats in every cell. A real layer has a range of gaps, and boundaries and dirt, and can spread aside to make room. A co-reactant can also change it, as by hydrolysing a silane's remaining ligands. So these numbers don't say whether a real film grows. No barrier in a layer has been checked against a measurement. Forty cases on layers were searched again, from another seed and with twice the effort. In r²SCAN+rVV10, 76 bound states moved by 0.06 eV on average (5% of the binding), and three were lower by 0.2 to 0.9 eV. 126 reactions' tops moved by 0.15 eV (13% of their mean distance from the gas's level): 12 were lower by 0.2 to 1.3 eV, and 14 higher by 0.2 to 1.0. So the fastest rate at 250 °C moved over a hundredfold on 17 of 75 faces. Both searches share their potentials and their rules for sites, and can miss the same path. These are calculated steps on ideal slabs, and no forecast of whether or where a film grows, even where the methods agree. A rule that we built on such steps called 22 of 50 published cases of selective deposition rightly (44%), where always saying “no selectivity” gets 25."], "members": [{"member": "BuSH [butanethiol]", "note": "It binds more strongly beyond a barrier to its entry. It's held by a transfer of charge, with no bond, and so this depends on its coverage.", "r²SCAN+rVV10": -1.1, "rev-vdW-DF2": -0.83, "optB88-vdW": -1.11}, {"member": "SiMe₃(NMe₂) [(dimethylamino)trimethylsilane]", "r²SCAN+rVV10": -4.43, "rev-vdW-DF2": -3.8, "optB88-vdW": -3.8}, {"member": "aniline", "note": "The full layer's own pose binds less well without the missing molecule.", "r²SCAN+rVV10": -1.4, "rev-vdW-DF2": -1.14, "optB88-vdW": -1.26}], "agreement": {"margin": 0.1, "all methods": {"on_each_member's_sign": {"agree": 3, "disagree": 0}, "on_each_pair's_order": {"agree": 3, "disagree": 0}}, "rev-vdW-DF2 against r²SCAN+rVV10": {"on_each_member's_sign": {"agree": 3, "disagree": 0}, "on_each_pair's_order": {"agree": 3, "disagree": 0}, "mean_difference": 0.387, "mean_absolute_difference_as_percent_of_the_mean_size": 16.7, "mean_absolute_difference_in_changes_between_members_as_percent_of_their_mean_size": 11.1}, "optB88-vdW against r²SCAN+rVV10": {"on_each_member's_sign": {"agree": 3, "disagree": 0}, "on_each_pair's_order": {"agree": 3, "disagree": 0}, "mean_difference": 0.253, "mean_absolute_difference_as_percent_of_the_mean_size": 11.3, "mean_absolute_difference_in_changes_between_members_as_percent_of_their_mean_size": 19.2}}}, {"quantity": "the energy of the fastest reaction's top on the layer with one molecule missing, from the reactants, in eV", "methods_and_checks": ["Plane-wave PAW DFT on slabs in the DFT code. Learned potentials proposed the structures, r²SCAN+rVV10 converged them, and any other method is a single point on those. Energies have no zero-point terms. Each member has the fastest of its searched reactions, by transition-state theory at 250 °C and 10 Pa, so the sort can change along the series. A product can fall back until its by-product leaves, or until a further step uses it up, which is assumed to take a second. An H atom that splits off an arriving molecule on a metal is assumed not to return. The layer is one packing in a small periodic cell, on an ideal slab, and a missing molecule repeats in every cell. A real layer has a range of gaps, and boundaries and dirt, and can spread aside to make room. A co-reactant can also change it, as by hydrolysing a silane's remaining ligands. So these numbers don't say whether a real film grows. No barrier in a layer has been checked against a measurement. Forty cases on layers were searched again, from another seed and with twice the effort. In r²SCAN+rVV10, 76 bound states moved by 0.06 eV on average (5% of the binding), and three were lower by 0.2 to 0.9 eV. 126 reactions' tops moved by 0.15 eV (13% of their mean distance from the gas's level): 12 were lower by 0.2 to 1.3 eV, and 14 higher by 0.2 to 1.0. So the fastest rate at 250 °C moved over a hundredfold on 17 of 75 faces. Both searches share their potentials and their rules for sites, and can miss the same path. These are calculated steps on ideal slabs, and no forecast of whether or where a film grows, even where the methods agree. A rule that we built on such steps called 22 of 50 published cases of selective deposition rightly (44%), where always saying “no selectivity” gets 25."], "members": [{"member": "BuSH [butanethiol]", "note": "[C₄H₉S]* + TiBr₄ → Br* + [C₄H₉S]TiBr₃, where the inhibitor's group is in square brackets. Its top is a constrained structure, and no saddle. Its products apart lie higher still.", "r²SCAN+rVV10": -0.32, "rev-vdW-DF2": 0.14, "optB88-vdW": -0.2}, {"member": "SiMe₃(NMe₂) [(dimethylamino)trimethylsilane]", "note": "TiBr₄ → its products* (Ti–Br parted). It's taken to have no barrier, which DFT didn't test."}, {"member": "aniline", "note": "TiBr₄ → TiBr₃* + Br*, where the product has changes beyond this equation (1 more Br parted from the Ti). Its top is a constrained structure, and no saddle. Somewhere on its path other bonds changed too, or an inhibitor was pushed up.", "r²SCAN+rVV10": -4.21, "rev-vdW-DF2": -3.54, "optB88-vdW": -3.45}], "agreement": {"margin": 0.1, "all methods": {"on_each_member's_sign": {"agree": 1, "disagree": 1}, "on_each_pair's_order": {"agree": 1, "disagree": 0}}, "rev-vdW-DF2 against r²SCAN+rVV10": {"on_each_member's_sign": {"agree": 1, "disagree": 1}, "on_each_pair's_order": {"agree": 1, "disagree": 0}, "mean_difference": 0.565, "mean_absolute_difference_as_percent_of_the_mean_size": 24.9, "mean_absolute_difference_in_changes_between_members_as_percent_of_their_mean_size": 5.4}, "optB88-vdW against r²SCAN+rVV10": {"on_each_member's_sign": {"agree": 2, "disagree": 0}, "on_each_pair's_order": {"agree": 1, "disagree": 0}, "mean_difference": 0.44, "mean_absolute_difference_as_percent_of_the_mean_size": 19.4, "mean_absolute_difference_in_changes_between_members_as_percent_of_their_mean_size": 16.5}}}]}